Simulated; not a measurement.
{"material": "P2₁3 PtAl(100) on F-43m BN(110)", "family": "metals on semiconductors and insulators", "design": {"substrate": "BN F-43m", "film": "PtAl", "fit": 1}, "method": "One abrupt interface between two stoichiometric slabs in vacuum, at 0 K, with the film strained to the substrate. Indices are on the axes of each space group's standard setting. Each crystal was relaxed beforehand in r²SCAN+rVV10 in VASP. The learned potential PET-MAD ranked its faces and endings, and with D3 chose the arrangement, and but for magnetic metals and some other magnets set the film's thinning and inner displacements and each slab's far face, which DFT holds as they are. r²SCAN+rVV10 in our DFT code (PAW, 480 eV, dipole correction) relaxed up to 6 Å on each side of the interface, and the same atoms of each slab alone, for up to three pairs of endings. The values are those of the pair with the highest work of separation less the cost of its two cuts, which is the potential's less what the bare slabs gain in DFT. Band edges are those of the unstrained bulk crystals in HSE06, plus any spin–orbit shift from r²SCAN in VASP, lined up by the atoms' potentials in each slab's middle, and followed to the interface along any field there.", "check_against_measurements": {"summary": "The barriers were compared with published measurements on 249 pairs, whatever face was measured and with a pair's two barriers related by its measured gap, and were 0.45 eV off for electrons and 0.53 for holes (root mean square), with the largest misses on wide gaps. Their differences between two substrates under one metal beat predicting none, though for electrons only narrowly without the gaps of over 5 eV, but those between two metals on one substrate didn't: they were 0.44 eV off against 0.38, though 70% of those measured at 0.2 eV or more had the right sign. The works were compared with those of 62 pairs, mostly from liquid drops on ceramics or glass and then raised by 28% (the median by which the solid metals' calculated surface energies exceed their liquids' measured surface tensions), and were 0.76 J/m² too high on average, most of all on nitrides, SiC and diamond, and their differences were worse than predicting none (1.04 against 0.54 J/m²). The dipole is unchecked. Where two metals' barriers were calculated to differ by 0.65 eV or more, the measured difference was typically a third of that, so a ranking of metals is the calculation's, and may not hold in real contacts. The 25 electron barriers that were calculated at 0.6 eV or less, with 1.5 eV or more for holes, were 0.5 eV too low on average. About a fifth of the library was added after this comparison: most of its magnets, ordered alloys and semimetals, every crystal of over 24 atoms, and those with Pr, Nd or a noble gas. Eleven electron barriers with those metals, seven of them Cr's, were then 0.77 eV off, or 0.43 without Cr on BN, which was 2.2 eV too low. Three more were stopped unfinished.", "properties": {"electron barrier": {"bar": "missed, with an error in a change of substrate of 0.63 eV, against a bar of 0.40 and 1.31 for predicting no change", "least_change_taken_as_resolved": "0.65 eV"}, "hole barrier": {"bar": "missed, with an error in a change of substrate of 0.80 eV, against a bar of 0.40 and 1.71 for predicting no change", "least_change_taken_as_resolved": "0.8 eV"}}, "failed": {"a barrier's change between two metals on one substrate": "an error of 0.44 eV, against a bar of 0.40 and 0.38 for predicting no change", "work of separation": "an error in a change of 1.04 J/m², against a bar of 0.45 and 0.54 for predicting no change"}}, "known_limit": "Against measurements of liquid metals on crystals with a gap, this method's works of separation did worse than predicting no change. They are those of ideal, clean faces, and can be many times the measured ones, above all on diamond, SiC and nitrides. Our DFT code often warns that a k-mesh, which is shifted off Γ, lacks the crystal's symmetry. For 107 bulk crystals with that warning, the HSE06 gaps were within 0.1 eV of VASP's. Its effect on the slabs is untested.", "warnings": ["Nothing tests how far the two crystals would react in time, or whether this interface could be grown. Other faces, endings or oxygen contents can give very different values."], "substrate": {"formula": "BN", "space_group": "F-43m", "lattice_lengths_A": [3.611, 3.611, 3.611], "face": "(110)", "cells_in_the_ending": 1, "outer_planes_before_relaxing": "BN, BN at 1.3 Å, BN at 2.6 Å", "on_the_relaxed_bare_face": "each element's outermost atom lies at a depth of 0.0 Å for N and 0.2 Å for B", "hse06_gap_eV": 5.79, "r2scan_rvv10_gap_without_spin_orbit_coupling_eV": 4.96, "spin_orbit_coupling_included": false, "bare_ionisation_energy_eV": 7.95, "bare_electron_affinity_eV": 2.16}, "film": {"formula": "PtAl", "space_group": "P2_13", "lattice_lengths_A": [4.869, 4.869, 4.869], "face": "(100)", "cells_in_the_ending": 1, "outer_planes_before_relaxing": "PtAl, PtAl at 0.9 Å, PtAl at 2.4 Å", "on_the_relaxed_bare_face": "each element's outermost atom lies at a depth of 0.0 Å for Al and 0.0 Å for Pt", "note": "The lattice lengths are the unstrained crystal's, and the bare levels the strained film's.", "bare_work_function_eV": 4.58}, "fit": "3 cells of PtAl(100) on 8 of BN(110), with [011] along [001], in 73.7 Å² and 236 atoms; the film is strained by +4.9% and −1.1% in the plane and −1.5% along its normal", "values": {"electron_barrier_eV": 3.25, "hole_barrier_eV": 2.54, "work_of_separation_J_per_m2": 1.21, "shortest_distance_across_A": 1.89, "interface_dipole_eV": -0.83}, "standard_errors": {}, "definitions": {"electron_barrier_eV": "The substrate's conduction edge less the Fermi level.", "hole_barrier_eV": "The Fermi level less the substrate's valence edge.", "work_of_separation_J_per_m2": "The energy to part the interface into two relaxed slabs, with the film still strained.", "shortest_distance_across_A": "The shortest distance between an atom of the substrate and one of the film.", "interface_dipole_eV": "How far joining raises the film's levels against the substrate's, from where a common vacuum level puts them."}, "search": ["the learned potential PET-MAD, with D3's dispersion, relaxed 32 placings, and has a work of separation of 1.32 J/m² for this one", "BN ends, before relaxing and in one cell of its face, in BN, BN at 1.3 Å, BN at 2.6 Å", "PtAl ends, before relaxing and in one cell of its face, in PtAl, PtAl at 0.9 Å, PtAl at 2.4 Å", "PtAl is chiral, and the search may have laid it in either hand"], "other_endings": [], "bonding": "shortest distance across 1.89 Å (Al–N, the film's atom first); contacts within 1.17 times their covalent radii and 0.7 Å of both atoms' shortest: Al–N 5.4 per nm² at 1.89–2.07 Å, Pt–B 6.8 per nm² at 2.24–2.52 Å, Al–B 1.4 per nm² at 2.25 Å, Pt–N 2.7 per nm² at 2.33–2.40 Å", "structure": {"cell_A": [[0.0, 7.221, 0.0], [-10.212, -3.611, 0.0], [0.0, 0.0, 38.4]], "symbols": "B N B N B N B N B N B N B N B N B N B N B N B N B N B N B N B N B N B N B N B N B N B N B N B N B N B N B N B N B N B N B N B N B N B N B N B N B N B N B N B N B N B N B N B N B N B N B N B N B N B N B N B N B N B N B N B N B N B N B N B N B N B N B N B N B N B N B N B N B N B N B N B N B N B N B N B N B N B N B N B N B N B N B N B N B N B N B N B N Pt Al Al Pt Pt Al Al Pt Pt Al Al Pt Pt Al Al Pt Pt Al Al Pt Pt Al Al Pt Pt Al Al Pt Pt Al Al Pt Pt Al Al Pt Pt Al Al Pt Pt Al Al Pt Pt Al Al Pt Pt Al Al Pt Pt Al Al Pt Pt Al Al Pt", "substrate_atoms": 176, "positions_from_the_learned_potential_A": [[-7.66, 3.42, 7.01], [-6.38, 2.76, 6.79], [-6.38, 1.8, 8.01], [-7.66, 0.92, 8.03], [-7.66, -0.0, 9.36], [-6.38, 2.71, 9.34], [-6.38, 1.81, 10.61], [-7.66, 0.9, 10.61], [-7.66, 3.61, 11.88], [-6.38, 2.71, 11.88], [-6.38, 1.81, 13.16], [-7.66, 0.9, 13.16], [-7.66, 0.0, 14.44], [-6.38, 2.71, 14.44], [-6.38, 1.81, 15.71], [-7.66, 0.9, 15.71], [-7.66, -0.0, 16.98], [-6.39, 2.71, 16.97], [-6.38, 1.8, 18.25], [-7.65, 0.92, 18.29], [-7.63, -0.1, 19.43], [-6.36, 2.74, 19.45], [-7.66, -0.19, 7.01], [-6.38, -0.85, 6.79], [-6.38, -1.81, 8.01], [-7.66, -2.69, 8.03], [-7.66, 3.61, 9.36], [-6.38, -0.9, 9.34], [-6.38, -1.81, 10.61], [-7.66, 4.51, 10.61], [-7.66, -0.0, 11.88], [-6.38, -0.9, 11.88], [-6.38, -1.81, 13.16], [-7.66, 4.51, 13.16], [-7.66, 3.61, 14.44], [-6.38, -0.9, 14.44], [-6.38, -1.81, 15.71], [-7.66, -2.71, 15.71], [-7.66, 3.62, 16.98], [-6.38, -0.9, 16.98], [-6.38, -1.79, 18.26], [-7.65, -2.66, 18.28], [-7.61, 3.57, 19.47], [-6.34, -0.84, 19.51], [-5.11, 3.42, 7.01], [-3.83, 2.76, 6.79], [-3.83, 1.8, 8.01], [-5.11, 0.92, 8.03], [-5.11, -0.0, 9.36], [-3.83, 2.71, 9.34], [-3.83, 1.81, 10.61], [-5.11, 0.9, 10.61], [-5.11, 3.61, 11.88], [-3.83, 2.71, 11.88], [-3.83, 1.81, 13.16], [-5.11, 0.9, 13.16], [-5.11, -0.0, 14.44], [-3.83, 2.71, 14.44], [-3.83, 1.81, 15.71], [-5.11, 0.9, 15.71], [-5.11, -0.0, 16.95], [-3.82, 2.71, 16.96], [-3.82, 1.78, 18.21], [-5.1, 0.93, 18.23], [-5.06, -0.02, 19.39], [-3.85, 2.73, 19.47], [-5.11, -0.19, 7.01], [-3.83, -0.85, 6.79], [-3.83, 5.41, 8.01], [-5.11, 4.53, 8.03], [-5.11, 3.61, 9.36], [-3.83, -0.9, 9.34], [-3.83, 5.42, 10.61], [-5.11, 4.51, 10.61], [-5.11, -0.0, 11.88], [-3.83, -0.9, 11.88], [-3.83, 5.42, 13.16], [-5.11, 4.51, 13.16], [-5.11, 3.61, 14.44], [-3.83, -0.9, 14.44], [-3.83, 5.42, 15.71], [-5.11, 4.51, 15.71], [-5.12, 3.6, 16.94], [-3.83, -0.91, 16.97], [-3.84, 5.39, 18.22], [-5.11, 4.52, 18.25], [-5.12, 3.42, 19.26], [-3.88, -0.95, 19.44], [-2.55, 3.42, 7.01], [-1.28, 2.76, 6.79], [-1.28, 1.8, 8.01], [-2.55, 0.92, 8.03], [-2.55, -0.0, 9.36], [-1.28, 2.71, 9.34], [-1.28, 1.81, 10.61], [-2.55, 0.9, 10.61], [-2.55, 3.61, 11.88], [-1.28, 2.71, 11.88], [-1.28, 1.81, 13.16], [-2.55, 0.9, 13.16], [-2.55, -0.0, 14.44], [-1.28, 2.71, 14.44], [-1.28, 1.81, 15.71], [-2.55, 0.9, 15.71], [-2.55, -0.02, 16.97], [-1.28, 2.7, 17.0], [-1.28, 1.77, 18.27], [-2.56, 0.88, 18.28], [-2.62, -0.13, 19.49], [-1.32, 2.73, 19.48], [-2.55, -0.19, 7.01], [-1.28, 6.38, 6.79], [-1.28, 5.41, 8.01], [-2.55, 4.53, 8.03], [-2.55, 3.61, 9.36], [-1.28, 6.32, 9.34], [-1.28, 5.42, 10.61], [-2.55, 4.51, 10.61], [-2.55, -0.0, 11.88], [-1.28, 6.32, 11.88], [-1.28, 5.42, 13.16], [-2.55, 4.51, 13.16], [-2.55, 3.61, 14.44], [-1.28, 6.32, 14.44], [-1.28, 5.42, 15.71], [-2.55, 4.51, 15.71], [-2.54, 3.61, 16.95], [-1.28, 6.32, 17.0], [-1.27, 5.43, 18.28], [-2.56, 4.53, 18.26], [-2.59, 3.48, 19.31], [-1.29, 6.34, 19.56], [-0.0, 3.42, 7.01], [-8.94, -0.85, 6.79], [-8.94, -1.81, 8.01], [-0.0, 0.92, 8.03], [-10.21, 3.61, 9.36], [-8.94, -0.9, 9.34], [-8.94, -1.81, 10.61], [-10.21, -2.71, 10.61], [0.0, 3.61, 11.88], [-8.94, -0.9, 11.88], [-8.94, -1.81, 13.16], [-10.21, -2.71, 13.16], [-10.21, -3.61, 14.44], [-8.94, -0.9, 14.44], [-8.94, -1.81, 15.71], [0.0, 0.9, 15.71], [-10.21, 3.61, 17.0], [-8.94, -0.9, 17.01], [-8.94, -1.78, 18.32], [-10.21, -2.69, 18.34], [-0.0, 7.14, 19.57], [-8.93, -0.79, 19.57], [-0.0, 7.03, 7.01], [-8.94, 2.76, 6.79], [-8.94, 1.8, 8.01], [-0.0, 4.53, 8.03], [-10.21, -0.0, 9.36], [-8.94, 2.71, 9.34], [-8.94, 1.81, 10.61], [-10.21, 0.9, 10.61], [0.0, 7.22, 11.88], [-8.94, 2.71, 11.88], [-8.94, 1.81, 13.16], [-10.21, 0.9, 13.16], [-10.21, -0.0, 14.44], [-8.94, 2.71, 14.44], [-8.94, 1.81, 15.71], [0.0, 4.51, 15.71], [-10.21, 0.01, 16.99], [-8.93, 2.71, 17.0], [-8.93, 1.81, 18.28], [-0.01, 4.54, 18.28], [-0.03, 3.59, 19.51], [-8.9, 2.75, 19.5], [-3.38, 4.22, 31.57], [-5.65, 3.1, 31.61], [-5.08, -1.24, 30.95], [-4.03, 1.21, 30.83], [-2.95, 5.98, 29.25], [-4.0, 3.45, 29.31], [-1.22, 4.17, 28.45], [-5.66, -1.91, 28.42], [-3.33, 4.21, 26.93], [-5.67, 3.07, 26.93], [-5.05, -1.2, 26.06], [-4.0, 1.25, 26.03], [-2.92, 5.98, 24.59], [-4.01, 3.48, 24.56], [-1.22, 4.11, 23.66], [-5.64, -1.88, 23.66], [-3.34, 4.15, 22.2], [-5.66, 2.94, 22.17], [-4.91, -1.35, 21.22], [-3.96, 1.12, 21.19], [-10.18, -3.0, 31.57], [-2.25, -0.51, 31.61], [-1.68, 2.37, 30.95], [-0.62, 4.82, 30.83], [-9.76, -1.24, 29.25], [-0.59, -0.16, 29.31], [-8.03, 4.17, 28.45], [-2.26, 1.7, 28.42], [-10.14, -3.01, 26.93], [-2.27, -0.54, 26.93], [-1.62, 2.4, 26.06], [-0.6, 4.85, 26.04], [-9.72, -1.26, 24.51], [-0.57, -0.13, 24.54], [-8.06, 4.11, 23.67], [-2.29, 1.68, 23.7], [-10.14, -3.01, 22.04], [-2.28, -0.54, 22.21], [-1.58, 2.31, 21.35], [-0.64, 4.81, 21.33], [-6.78, 0.61, 31.57], [-9.06, -0.51, 31.61], [-8.49, 2.37, 30.95], [-7.43, -2.4, 30.83], [-6.36, 2.37, 29.25], [-7.4, -0.16, 29.31], [-4.63, 0.56, 28.45], [-9.07, 1.7, 28.42], [-6.74, 0.6, 26.93], [-9.07, -0.54, 26.93], [-8.45, 2.4, 26.06], [-7.4, -2.36, 26.03], [-6.33, 2.34, 24.57], [-7.41, -0.15, 24.5], [-4.65, 0.52, 23.61], [-9.1, 1.7, 23.7], [-6.83, 0.6, 22.12], [-9.09, -0.61, 21.81], [-8.5, 2.3, 21.32], [-7.27, -2.56, 21.4]], "relaxed_positions_A": [[-7.66, 3.42, 7.01], [-6.38, 2.76, 6.79], [-6.38, 1.8, 8.01], [-7.66, 0.92, 8.03], [-7.66, -0.0, 9.36], [-6.38, 2.71, 9.34], [-6.38, 1.81, 10.61], [-7.66, 0.9, 10.61], [-7.66, 3.61, 11.88], [-6.38, 2.71, 11.88], [-6.38, 1.81, 13.16], [-7.66, 0.9, 13.16], [-7.66, 0.0, 14.44], [-6.38, 2.71, 14.44], [-6.38, 1.81, 15.71], [-7.66, 0.9, 15.71], [-7.66, -0.0, 16.99], [-6.39, 2.71, 16.97], [-6.38, 1.8, 18.27], [-7.65, 0.92, 18.3], [-7.63, -0.08, 19.47], [-6.35, 2.76, 19.46], [-7.66, -0.19, 7.01], [-6.38, -0.85, 6.79], [-6.38, -1.81, 8.01], [-7.66, -2.69, 8.03], [-7.66, 3.61, 9.36], [-6.38, -0.9, 9.34], [-6.38, -1.81, 10.61], [-7.66, 4.51, 10.61], [-7.66, 0.0, 11.88], [-6.38, -0.9, 11.88], [-6.38, -1.81, 13.16], [-7.66, 4.51, 13.16], [-7.66, 3.61, 14.44], [-6.38, -0.9, 14.44], [-6.38, -1.81, 15.71], [-7.66, -2.71, 15.71], [-7.66, 3.62, 16.99], [-6.38, -0.9, 16.98], [-6.38, -1.8, 18.26], [-7.66, -2.66, 18.28], [-7.6, 3.59, 19.48], [-6.35, -0.88, 19.5], [-5.11, 3.42, 7.01], [-3.83, 2.76, 6.79], [-3.83, 1.8, 8.01], [-5.11, 0.92, 8.03], [-5.11, -0.0, 9.36], [-3.83, 2.71, 9.34], [-3.83, 1.81, 10.61], [-5.11, 0.9, 10.61], [-5.11, 3.61, 11.88], [-3.83, 2.71, 11.88], [-3.83, 1.81, 13.16], [-5.11, 0.9, 13.16], [-5.11, 0.0, 14.44], [-3.83, 2.71, 14.44], [-3.83, 1.81, 15.71], [-5.11, 0.9, 15.71], [-5.1, -0.01, 16.97], [-3.83, 2.7, 16.97], [-3.82, 1.77, 18.24], [-5.1, 0.91, 18.24], [-5.08, -0.03, 19.42], [-3.84, 2.72, 19.48], [-5.11, -0.19, 7.01], [-3.83, -0.85, 6.79], [-3.83, 5.41, 8.01], [-5.11, 4.53, 8.03], [-5.11, 3.61, 9.36], [-3.83, -0.9, 9.34], [-3.83, 5.42, 10.61], [-5.11, 4.51, 10.61], [-5.11, 0.0, 11.88], [-3.83, -0.9, 11.88], [-3.83, 5.42, 13.16], [-5.11, 4.51, 13.16], [-5.11, 3.61, 14.44], [-3.83, -0.9, 14.44], [-3.83, 5.42, 15.71], [-5.11, 4.51, 15.71], [-5.12, 3.59, 16.95], [-3.83, -0.91, 16.97], [-3.84, 5.39, 18.24], [-5.11, 4.51, 18.24], [-5.11, 3.43, 19.27], [-3.88, -0.96, 19.46], [-2.55, 3.42, 7.01], [-1.28, 2.76, 6.79], [-1.28, 1.8, 8.01], [-2.55, 0.92, 8.03], [-2.55, -0.0, 9.36], [-1.28, 2.71, 9.34], [-1.28, 1.81, 10.61], [-2.55, 0.9, 10.61], [-2.55, 3.61, 11.88], [-1.28, 2.71, 11.88], [-1.28, 1.81, 13.16], [-2.55, 0.9, 13.16], [-2.55, 0.0, 14.44], [-1.28, 2.71, 14.44], [-1.28, 1.81, 15.71], [-2.55, 0.9, 15.71], [-2.55, -0.01, 16.99], [-1.28, 2.7, 16.99], [-1.28, 1.77, 18.29], [-2.56, 0.88, 18.28], [-2.61, -0.12, 19.53], [-1.32, 2.72, 19.49], [-2.55, -0.19, 7.01], [-1.28, 6.38, 6.79], [-1.28, 5.41, 8.01], [-2.55, 4.53, 8.03], [-2.55, 3.61, 9.36], [-1.28, 6.32, 9.34], [-1.28, 5.42, 10.61], [-2.55, 4.51, 10.61], [-2.55, 0.0, 11.88], [-1.28, 6.32, 11.88], [-1.28, 5.42, 13.16], [-2.55, 4.51, 13.16], [-2.55, 3.61, 14.44], [-1.28, 6.32, 14.44], [-1.28, 5.42, 15.71], [-2.55, 4.51, 15.71], [-2.54, 3.6, 16.97], [-1.28, 6.32, 16.99], [-1.27, 5.43, 18.3], [-2.56, 4.52, 18.28], [-2.58, 3.48, 19.35], [-1.28, 6.33, 19.57], [-0.0, 3.42, 7.01], [-8.94, -0.85, 6.79], [-8.94, -1.81, 8.01], [-0.0, 0.92, 8.03], [-10.21, 3.61, 9.36], [-8.94, -0.9, 9.34], [-8.94, -1.81, 10.61], [-10.21, -2.71, 10.61], [0.0, 3.61, 11.88], [-8.94, -0.9, 11.88], [-8.94, -1.81, 13.16], [-10.21, -2.71, 13.16], [-10.21, -3.61, 14.44], [-8.94, -0.9, 14.44], [-8.94, -1.81, 15.71], [0.0, 0.9, 15.71], [-10.21, 3.61, 17.02], [-8.94, -0.89, 17.01], [-8.94, -1.79, 18.34], [-10.2, -2.7, 18.34], [0.0, 7.16, 19.64], [-8.93, -0.79, 19.59], [-0.0, 7.03, 7.01], [-8.94, 2.76, 6.79], [-8.94, 1.8, 8.01], [-0.0, 4.53, 8.03], [-10.21, -0.0, 9.36], [-8.94, 2.71, 9.34], [-8.94, 1.81, 10.61], [-10.21, 0.9, 10.61], [0.0, 7.22, 11.88], [-8.94, 2.71, 11.88], [-8.94, 1.81, 13.16], [-10.21, 0.9, 13.16], [-10.21, 0.0, 14.44], [-8.94, 2.71, 14.44], [-8.94, 1.81, 15.71], [0.0, 4.51, 15.71], [-10.21, 0.0, 17.0], [-8.93, 2.71, 16.99], [-8.93, 1.82, 18.3], [-0.01, 4.54, 18.28], [-0.04, 3.61, 19.52], [-8.88, 2.74, 19.51], [-3.37, 4.15, 31.57], [-5.64, 3.03, 31.6], [-5.07, -1.31, 30.94], [-4.02, 1.14, 30.83], [-2.94, 5.91, 29.24], [-3.99, 3.38, 29.3], [-1.21, 4.1, 28.44], [-5.65, -1.98, 28.42], [-3.32, 4.14, 26.92], [-5.66, 3.0, 26.93], [-5.03, -1.25, 26.05], [-3.99, 1.19, 26.05], [-2.89, 5.93, 24.58], [-4.0, 3.43, 24.56], [-1.18, 4.05, 23.66], [-5.61, -1.94, 23.66], [-3.32, 4.15, 22.24], [-5.69, 2.89, 22.15], [-4.79, -1.29, 21.27], [-3.95, 1.18, 21.23], [-10.18, -3.07, 31.57], [-2.24, -0.58, 31.6], [-1.67, 2.3, 30.94], [-0.61, 4.76, 30.83], [-9.75, -1.31, 29.24], [-0.59, -0.23, 29.3], [-8.02, 4.1, 28.44], [-2.25, 1.63, 28.42], [-10.13, -3.08, 26.92], [-2.26, -0.61, 26.93], [-1.61, 2.35, 26.06], [-0.58, 4.79, 26.05], [-9.71, -1.32, 24.53], [-0.53, -0.16, 24.51], [-8.0, 4.07, 23.64], [-2.27, 1.64, 23.7], [-10.05, -3.01, 22.03], [-2.22, -0.52, 22.16], [-1.55, 2.3, 21.34], [-0.68, 4.82, 21.34], [-6.77, 0.54, 31.57], [-9.05, -0.58, 31.6], [-8.48, 2.3, 30.94], [-7.42, -2.47, 30.83], [-6.35, 2.3, 29.24], [-7.39, -0.23, 29.3], [-4.62, 0.49, 28.44], [-9.06, 1.63, 28.42], [-6.73, 0.53, 26.92], [-9.07, -0.61, 26.93], [-8.44, 2.34, 26.05], [-7.39, -2.42, 26.03], [-6.32, 2.27, 24.57], [-7.39, -0.2, 24.48], [-4.62, 0.48, 23.61], [-9.09, 1.63, 23.68], [-6.82, 0.55, 22.1], [-9.07, -0.65, 21.65], [-8.52, 2.26, 21.3], [-7.18, -2.48, 21.36]], "largest_force_eV_per_A": 0.199}, "run_times": ["structure search with the learned potential PET-MAD and D3 (236 atoms): 1,164 s on 16 vCPUs (AMD EPYC).", "r²SCAN+rVV10 potentials and edges of a bulk crystal in our DFT code (2 atoms): 5 s on 16 vCPUs (AMD EPYC).", "HSE06 band edges of a bulk crystal in our DFT code (2 atoms): 6 s on 16 vCPUs (AMD EPYC).", "r²SCAN+rVV10 relaxation of a slab in our DFT code, 4 runs (60 to 236 atoms): 103 to 1,816 s each on 16 vCPUs (AMD EPYC, Intel Xeon).", "r²SCAN+rVV10 single point of a slab in our DFT code, 3 runs (60 to 236 atoms): 89 to 484 s each on 16 vCPUs (Intel Xeon)."]}